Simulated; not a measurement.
{"formula": "ScPoBr", "space_group": "Pmmn", "property": "band gap", "method": {"name": "HSE06, without phonons or spin–orbit coupling, but for the values that name the coupling", "program": "dft", "known_error": "We have no test against measurement on compounds of Po or At, and in our tests on 56 of Tl, Pb or Bi, HSE06 without spin–orbit coupling missed the measured gap by 0.5 eV on average, and was usually too wide."}, "notes": ["HSE06's band edges were sought on its k-mesh, at points where the ground state's bands lie at or near their edges, and where its own levels pointed to a narrower gap. So a place that symmetry doesn't fix is usually taken from those bands, and is only rough.", "The change that spin–orbit coupling makes to the gap is from HSE06 made self-consistent with it.", "The gap with the coupling is the one to compare with measurement.", "In our tests on 16 gaps under 4 eV, HSE06 with the coupling was 0.2 eV narrower than measured on average, and it can be 1 eV narrower in an ionic crystal.", "Coordinates of k are in the reciprocal axes of the conventional cell.", "The remaining notes are on the crystal's structure and ground state.", "Nearly all the compounds of Po from which the hull is built are copies of like elements' compounds, so a missing competing phase is likelier than usual.", "The ground state's two gaps alone don't show whether spin–orbit coupling has inverted the bands."], "caution": "Some of these results are doubtful; see the notes after them.", "values": {"band_gap_eV": 0.78, "gap_type": "indirect", "valence_top_at": "zone-boundary point k = (0, 0, 0.5)", "conduction_bottom_at": "near k = (0.47, 0, 0)", "least_direct_gap_eV": 1.01, "least_direct_gap_at": "Γ", "band_gap_with_spin_orbit_eV": 0.44, "least_direct_gap_with_spin_orbit_eV": 0.61}, "structure": {"origin_choice": 2, "cell": {"a": 3.989, "b": 5.972, "c": 7.976}, "sites": [["Sc", "2a", 0.25, 0.25, 0.1394], ["Po", "2b", 0.25, 0.75, 0.1406], ["Br", "2b", 0.25, 0.75, 0.6371]], "relaxed_in": "r²SCAN+rVV10", "starting_structure": "a guess, made by putting other elements into another crystal's structure, with its cell estimated from like compounds, by learned potentials and a fit to DFT's volumes"}, "ground_state": {"method": "r²SCAN+rVV10", "program": "dft", "energy_above_hull_meV_per_atom": 32, "band_gap_eV": 0.38, "band_gap_with_spin_orbit_eV": 0.09, "magnetic_order": "none"}, "notes_on_the_results": {"notes": ["In so narrow a gap the coupling may have inverted the bands, which this calculation doesn't check."]}, "run_times": {"this_property": ["HSE06 single point with band energies, 2 runs (6 atoms): 19 s (54 k-points, bands at 5 k-points) and 27 s (108 k-points, bands at 4 k-points) on 16 vCPUs (Intel Xeon).", "HSE06+SOC single point with band energies, 2 runs (6 atoms, 54 k-points): 5.3 min (bands at 2 k-points) and 6.9 min (bands at 5 k-points) on 16 vCPUs (Intel Xeon).", "Together these used 3.4 vCPU-hours."]}}